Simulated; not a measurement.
{"reaction": "IrCl(CO)3 + Al(C2H5)3 → Ir(C2H5)(CO)3 + Al(C2H5)2Cl", "what": "Exchange of ligands in the gas: Cl on Ir changes places with C2H5 on the Al of Al(C2H5)3.", "about": "One reaction of two uncharged molecules in the gas. The first is a precursor for atomic layer or chemical vapour deposition, a fragment of one or the product of its earlier exchanges, and the other a co-reactant, etchant, by-product or radical that it may meet. Such reactions run where doses overlap, and are only analogues of those on a surface. The reaction was listed by rule, so the same pair may react faster in another way, and its molecules may never have been made. Each is taken as a monomer, though some, such as BH3 and many of Al's, dimerise. Formulas show which atoms are joined, and no multiple bonds.", "method": {"program": "PySCF 2.15.1, in Gaussian basis sets with density fitting. Elements beyond Kr have scalar-relativistic core potentials, and lighter ones no relativity.", "search": "The learned potential OrbMol-v2 searched each molecule's shapes, conformers and spins. It sought the path from random guesses with the bonds half made, and by drawing the free molecules together, and followed each saddle down on both sides. Isomers of one complex are taken to interconvert freely.", "structures": "The lowest few forms of each molecule and the lowest path's saddles were relaxed in ωB97X-D3(BJ), in def2-TZVP with def2-SVP on C and H. So were that path's intermediates, and the reactants' complex and the deepest one where the potential binds them by over 34 kJ/mol, in one whole spin. That functional also gave the harmonic vibrations (by finite differences), the dipoles, the Mayer bond orders and the Hirshfeld charges, whose free atoms are spherical, spin-restricted Hartree–Fock ones.", "energies": "Single points on those structures in def2-TZVPD, with no counterpoise correction. ωB97M-V is the main method, and each molecule has the spin that is lowest in it. Open shells are unrestricted, and so is a singlet saddle, pair's complex or molecule with a partly filled d shell, where ωB97X-D3(BJ) finds that lower. Those states were tested for stability only in that functional, from which the others start. The d⁰ molecules of Cr, Ru and Os were tested too, unless a doubt says otherwise, but are taken as open shells only where all four functionals prefer that by 8 kJ/mol or more, since exact exchange favours it. Other singlet molecules are restricted and untested. r²SCAN has no exact exchange, and usually puts barriers too low. Spin–orbit coupling is left out, but for the levels of free O, OH and halogen atoms, which are from separate first-order PBE0 runs in our DFT code.", "CCSD(T)": "On restricted Hartree–Fock orbitals with a frozen core, in def2-TZVPP, plus MP2's change on going to def2-QZVPP. It isn't extrapolated to a complete basis. Transition metals' outer s and p shells, and the d shells of Ga to Br and In to I, are correlated in these valence bases with no counterpoise correction, which overbinds their saddles and complexes (by up to 26 kJ/mol, or 39%, in a few tests in MP2).", "thermal_terms": "Ideal gases at 1 bar, of rigid rotors with unscaled harmonic vibrations, each in one conformer. The entropy of modes under about 100 cm⁻¹ is damped by Grimme's formula. All the methods share these terms.", "rates": "Transition-state theory from the free reactants over each saddle, with Eckart's tunnelling. That is in series with their meeting, as hard spheres 5 Å across, and with the products' parting, by detailed balance with such a meeting (or for a single product, with its falling apart at kT/h). They're forward rates, in the limit of high pressure, with any complex in a steady state. An error of 10 kJ/mol changes one eightfold at 300 °C. The shared entropies' error can be tenfold too, and isn't in the spread."}, "known_errors": ["Against measurements on small molecules, ωB97M-V missed three of our five marks. Its reaction enthalpies are off by 7 kJ/mol on average (8%) in 27 cases with no transition metal, which passed, and by 20 (24%) in 14 with one, which missed. Its 16 rates of abstraction are off threefold on average, which passed. Its 12 other rates are off twentyfold, and their changes between like cases by 106%, which missed. The worst are its only two of transition metals: Ti(NMe2)4 with NH3 is ten million times too slow, for no known reason, and Fe(CO)4 with H2, which changes spin, 20,000 times too fast. Its 20 activation energies are off by 7 kJ/mol (42%), which missed. In that order CCSD(T), which lacks that Ti case, is off by 6%, 16%, elevenfold, eightfold and 21%. Four more cases have no calculated rate. Nearly all the rates are of silanes and germanes, and none is of Mo, W, Ru, Rh or Ir, nor of an exchange between centres, a silylation, an addition to an oxo or a transfer of O.", "In 47 random cases with a rate, most of them small, a separate search from other random starts gave one over ten times higher in 1 (2%), by 300,000 times, and over ten times lower in 2.", "DFT refines only the potential's lowest saddle for a stage, unless that fails. "], "molecules": {"IrCl(CO)3": {"spin": "singlet", "reacting_bonds": ["Ir–Cl 2.33 Å, order 0.75"], "charges_e": ["Ir -0.00"], "dipole_D": 2.78, "symmetry_number": 2}, "Al(C2H5)3": {"spin": "singlet", "reacting_bonds": ["Al–C 1.96 Å, order 1.03"], "charges_e": ["Al +0.57"], "dipole_D": 0.0, "symmetry_number": 3}, "Ir(C2H5)(CO)3": {"spin": "singlet", "reacting_bonds": ["Ir–C 2.15 Å, order 0.77"], "charges_e": ["Ir -0.01"], "dipole_D": 0.26, "symmetry_number": 1}, "Al(C2H5)2Cl": {"spin": "singlet", "reacting_bonds": ["Al–Cl 2.11 Å, order 1.14"], "charges_e": ["Al +0.56"], "dipole_D": 2.16, "symmetry_number": 2}}, "reaction_enthalpy_at_298_K_kJ_mol": {"ωB97M-V": -57.8, "PW6B95-D3(BJ)": -59.5, "PBE0-D3(BJ)": -61.4, "r²SCAN-D4": -66.1, "CCSD(T)": -65.4, "range": "8.3 kJ/mol, 13% of their mean size", "signs": "agree"}, "of_which_zero_point_kJ_mol": 3.8, "reaction_entropy_at_298_K_J_mol_K": 11.5, "ωB97M-V_reaction_free_energy_at_1_bar_kJ_mol": {"100 °C": -62.2, "200 °C": -63.5, "300 °C": -64.8, "400 °C": -66.0}, "paths": [{"whole_spin": "singlet", "tries": 208, "path": "The lowest found. A lower one may exist.", "stages": [{"imaginary_mode_cm-1": "41i", "enthalpy_over_the_free_reactants_at_298_K_kJ_mol": {"ωB97M-V": -47.0, "PW6B95-D3(BJ)": -45.8, "PBE0-D3(BJ)": -50.5, "r²SCAN-D4": -50.6, "range": "4.8 kJ/mol, 10% of their mean size", "signs": "agree"}, "of_which_zero_point_kJ_mol": 9.6, "entropy_at_298_K_J_mol_K": -220.6, "parting": ["Ir–Cl 2.47 Å, order 0.46", "Al–C 2.19 Å, order 0.68"], "forming": ["Ir–C 2.35 Å, order 0.32", "Al–Cl 2.30 Å, order 0.56"], "charge_on_the_first_reactants_atoms_e": 0.12, "structure_Å": "Ir 0.00 0.00 0.00; C -0.35 -1.48 1.08; O -0.56 -2.42 1.70; C 1.79 0.10 0.73; O 2.83 0.21 1.18; C -1.89 0.37 -0.12; O -3.00 0.65 -0.18; Cl 0.30 2.35 -0.69; Al 0.41 0.99 -2.54; C 0.28 -1.13 -2.04; H 0.75 -0.91 -3.03; H 1.06 -1.80 -1.63; C -1.01 -1.91 -2.33; H -0.86 -2.68 -3.11; H -1.81 -1.24 -2.67; H -1.38 -2.43 -1.43; C -1.21 1.38 -3.58; H -2.12 1.23 -2.97; H -1.29 0.65 -4.41; C -1.18 2.81 -4.14; H -0.30 2.97 -4.78; H -2.07 3.05 -4.74; H -1.13 3.56 -3.33; C 2.21 1.29 -3.23; H 2.33 0.73 -4.18; H 2.31 2.35 -3.52; C 3.35 0.91 -2.27; H 4.35 1.05 -2.71; H 3.31 1.51 -1.35; H 3.28 -0.15 -1.96"}], "lowest_complexes_found": [{"what": "the products' complex", "enthalpy_over_the_free_reactants_at_298_K_kJ_mol": {"ωB97M-V": -139.2, "PW6B95-D3(BJ)": -141.3, "PBE0-D3(BJ)": -140.2, "r²SCAN-D4": -145.1, "range": "5.9 kJ/mol, 4% of their mean size", "signs": "agree"}, "entropy_at_298_K_J_mol_K": -196.8, "parting": ["Ir–Cl 3.62 Å, order 0.03", "Al–C 3.59 Å, order 0.00"], "forming": ["Ir–C 2.13 Å, order 0.81", "Al–Cl 2.17 Å, order 0.98"], "other_bonds_between_the_two": ["Ir–Al 2.58 Å, order 0.51"], "charge_on_the_first_reactants_atoms_e": 0.17}, {"what": "the reactants' complex", "enthalpy_over_the_free_reactants_at_298_K_kJ_mol": {"ωB97M-V": -63.3, "PW6B95-D3(BJ)": -62.5, "PBE0-D3(BJ)": -58.5, "r²SCAN-D4": -56.4, "range": "6.9 kJ/mol, 11% of their mean size", "signs": "agree"}, "entropy_at_298_K_J_mol_K": -185.6, "parting": ["Ir–Cl 2.36 Å, order 0.57", "Al–C 1.98 Å, order 1.02"], "forming": ["Ir–C 3.64 Å, order 0.00", "Al–Cl 2.48 Å, order 0.40"], "charge_on_the_first_reactants_atoms_e": 0.34}]}], "rates": {"°C": [100, 200, 300, 400], "log10_rate_constant_cm3_per_molecule_and_s": {"ωB97M-V": [-11.3, -12.5, -13.2, -13.6], "PW6B95-D3(BJ)": [-11.5, -12.6, -13.3, -13.7], "PBE0-D3(BJ)": [-10.8, -12.1, -12.8, -13.4], "r²SCAN-D4": [-10.8, -12.1, -12.8, -13.4], "range": [0.7, 0.5, 0.5, 0.3]}, "ωB97M-V_log10_chance_per_collision": [-1.7, -2.9, -3.6, -4.1], "ωB97M-V_limited_at_300_°C_by": "a saddle", "ωB97M-V_tunnelling_factor_at_the_highest_saddle": [1.0, 1.0, 1.0, 1.0]}, "doubts": ["Some of these results are doubtful; see the notes after them."], "notes_on_the_results": {"doubts": ["Its highest saddle lies below the free reactants in electronic energy, where transition-state theory overstates the rate. No barrier was sought on the way into the complex before it."]}, "run_times": ["search over shapes, conformers and spins, with the learned potential OrbMol-v2, 4 runs (8 to 22 atoms): 31 to 98 s each on 4 vCPUs (AMD EPYC).", "ωB97X-D3(BJ) relaxations and vibrations, and single points in four functionals, in PySCF (8 atoms): 3,676 s on 16 vCPUs (Intel Xeon).", "ωB97X-D3(BJ) relaxations and vibrations, and single points in four functionals, in PySCF, 3 runs (14 to 22 atoms): 462 to 1,315 s each on 8 vCPUs (AMD EPYC).", "search for a reaction's path, with the learned potential OrbMol-v2, 2 runs (30 atoms): 2,354 to 3,035 s each on 16 vCPUs (AMD EPYC).", "ωB97X-D3(BJ) saddle search and vibrations, and single points in four functionals, in PySCF (30 atoms): 4,829 s on 16 vCPUs (AMD EPYC).", "ωB97X-D3(BJ) relaxation of a complex, its vibrations, and single points in four functionals, in PySCF, 2 runs (30 atoms): 4,330 to 6,248 s each on 16 vCPUs (AMD EPYC).", "CCSD(T) in a triple-zeta basis, and MP2 in that and a quadruple-zeta one, in PySCF, 2 runs (8 to 16 atoms): 795 to 1,254 s each on 16 vCPUs (AMD EPYC).", "CCSD(T) in a triple-zeta basis, and MP2 in that and a quadruple-zeta one, in PySCF, 2 runs (14 to 22 atoms): 1,993 to 2,576 s each on 32 vCPUs (AMD EPYC)."]}